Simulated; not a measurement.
{"material": "P3₁21 AlPO₄(0001) on P4₂/mbc SeO₂(100)", "family": "junctions of semiconductors and insulators", "design": {"substrate": "SeO2", "film": "AlPO4", "fit": 1}, "method": "One abrupt interface between two stoichiometric slabs in vacuum, at 0 K, with the film strained to the substrate. Indices are on the axes of each space group's standard setting. Each crystal was relaxed beforehand in r²SCAN+rVV10 in VASP. The learned potential PET-MAD ranked its faces and endings, and with D3 chose the arrangement, and but for magnetic metals and some other magnets set the film's thinning and inner displacements and each slab's far face, which DFT holds as they are. r²SCAN+rVV10 in our DFT code (PAW, 480 eV, dipole correction) relaxed up to 6 Å on each side of the interface, and the same atoms of each slab alone, for up to three pairs of endings. The values are those of the pair with the highest work of separation less the cost of its two cuts, which is the potential's less what the bare slabs gain in DFT. Band edges are those of the unstrained bulk crystals in HSE06, plus any spin–orbit shift from r²SCAN in VASP, lined up by the atoms' potentials in each slab's middle, and followed to the interface along any field there.", "check_against_measurements": {"summary": "The valence offsets were compared with published measurements on 103 pairs, whatever face was measured, and the conduction offsets on 40, many of them derived from measured gaps. They were 0.91 and 0.93 eV off (root mean square). Half of the valence offsets were within 0.38 eV, but 19 missed by over 1 eV, and the worst by 3.9 eV. Sorted afterwards, those with a face that is said to be made neutral by a partly filled plane, or with a warning of a field, did no better than predicting no change, and those with a gap of over 6 eV were about 1.2 eV off. The work and the dipole are unchecked. About a fifth of the library was added after this comparison: most of its magnets, ordered alloys and semimetals, every crystal of over 24 atoms, and those with Pr, Nd or a noble gas.", "properties": {"valence offset": {"bar": "missed, with a mean error in a change of 0.92 eV, against a bar of 0.35 and 1.76 for predicting no change", "least_change_taken_as_resolved": "0.95 eV"}, "conduction offset": {"bar": "missed, with a mean error in a change of 0.70 eV, against a bar of 0.35 and 1.42 for predicting no change", "least_change_taken_as_resolved": "0.95 eV"}}}, "warnings": ["Nothing tests how far the two crystals would react in time, or whether this interface could be grown. Other faces, endings or oxygen contents can give very different values."], "caution": "Some of these results are doubtful; see the notes after them.", "substrate": {"formula": "SeO2", "space_group": "P4_2/mbc", "lattice_lengths_A": [8.244, 8.244, 5.059], "face": "(100)", "cells_in_the_ending": 1, "outer_planes_before_relaxing": "O, SeO₂ at 1.6 Å, SeO at 2.1 Å, SeO at 3.1 Å", "on_the_relaxed_bare_face": "each element's outermost atom lies at a depth of 0.0 Å for O and 1.6 Å for Se", "hse06_gap_eV": 5.02, "r2scan_rvv10_gap_without_spin_orbit_coupling_eV": 4.0, "spin_orbit_coupling_included": true, "bare_ionisation_energy_eV": 9.14, "bare_electron_affinity_eV": 4.12}, "film": {"formula": "AlPO4", "space_group": "P3_121", "lattice_lengths_A": [4.892, 4.892, 10.883], "face": "(0001)", "cells_in_the_ending": 2, "outer_planes_before_relaxing": "Al, O₂ at 0.7 Å, O₂ at 1.3 Å, P₂ at 1.8 Å", "on_the_relaxed_bare_face": "each element's outermost atom lies at a depth of 0.0 Å for O, 0.6 Å for Al and 1.4 Å for P", "note": "The lattice lengths are the unstrained crystal's, and the bare levels the strained film's.", "hse06_gap_eV": 7.84, "r2scan_rvv10_gap_without_spin_orbit_coupling_eV": 6.56, "spin_orbit_coupling_included": false, "bare_ionisation_energy_eV": 8.57, "bare_electron_affinity_eV": 0.72}, "fit": "2 cells of AlPO₄(0001) on 1 of SeO₂(100), with [2-1-10] along [001], in 41.7 Å² and 132 atoms; the film is strained by +3.4% and −2.7% in the plane and −0.5% along its normal", "values": {"valence_offset_eV": 2.04, "conduction_offset_eV": 4.86, "work_of_separation_J_per_m2": 0.55, "shortest_distance_across_A": 1.8, "interface_dipole_eV": 1.46, "alignment": "staggered (type II), with the lower conduction edge in SeO₂ and the higher valence edge in AlPO₄"}, "standard_errors": {}, "definitions": {"valence_offset_eV": "The film's valence edge less the substrate's.", "conduction_offset_eV": "The film's conduction edge less the substrate's.", "work_of_separation_J_per_m2": "The energy to part the interface into two relaxed slabs, with the film still strained.", "shortest_distance_across_A": "The shortest distance between an atom of the substrate and one of the film.", "interface_dipole_eV": "How far joining raises the film's levels against the substrate's, from where a common vacuum level puts them."}, "search": ["the learned potential PET-MAD, with D3's dispersion, relaxed 32 placings, and has a work of separation of 0.65 J/m² for this one", "SeO₂ ends, before relaxing and in one cell of its face, in O, SeO₂ at 1.6 Å, SeO at 2.1 Å, SeO at 3.1 Å", "AlPO₄(0001) is made neutral by a partly filled outer plane, and ends, before relaxing and in 2 cells of its face, in Al, O₂ at 0.7 Å, O₂ at 1.3 Å, P₂ at 1.8 Å", "AlPO₄ is chiral, and the search may have laid it in either hand"], "other_endings": [], "bonding": "shortest distance across 1.80 Å (Al–O, the film's atom first); contacts within 1.17 times their covalent radii and 0.7 Å of both atoms' shortest: Al–O 4.8 per nm² at 1.80–1.82 Å, O–Se 2.4 per nm² at 1.82 Å", "structure": {"cell_A": [[5.059, 0.0, 0.0], [0.0, 8.244, 0.0], [0.0, 0.0, 57.6]], "symbols": "O Se O O O Se Se O O O Se O O Se O O O Se Se O O O Se O O Se O O O Se Se O O O Se O O Se O O O Se Se O O O Se O O Se O O O Se Se O O O Se O Al O O O O P P O O O O Al Al O O O O P P O O O O Al Al O O O O P P O O O O Al Al O O O O P P O O O O Al Al O O O O P P O O O O Al Al O O O O P P O O O O Al", "substrate_atoms": 60, "positions_from_the_learned_potential_A": [[5.04, 2.52, 7.13], [5.05, 2.3, 8.7], [1.25, 0.96, 8.89], [3.79, 0.95, 8.9], [2.54, 3.68, 9.06], [2.53, 5.26, 9.42], [2.52, 1.07, 10.12], [2.51, 7.72, 10.58], [3.81, 5.26, 10.67], [1.21, 5.24, 10.63], [5.05, 6.59, 10.81], [5.06, 1.47, 11.47], [0.01, 6.76, 12.42], [5.06, 1.72, 13.07], [1.27, 3.01, 13.14], [3.79, 3.02, 13.14], [2.53, 0.5, 13.42], [2.53, 7.13, 13.71], [2.53, 3.01, 14.43], [2.53, 4.62, 14.71], [3.79, 7.11, 15.0], [1.26, 7.11, 15.0], [0.0, 5.82, 15.01], [0.0, 2.7, 15.63], [0.0, 5.54, 16.63], [0.0, 2.42, 17.24], [1.26, 1.13, 17.26], [3.79, 1.13, 17.26], [2.53, 3.62, 17.55], [2.53, 5.24, 17.83], [2.53, 1.11, 18.55], [2.53, 7.74, 18.83], [3.79, 5.25, 19.12], [1.26, 5.25, 19.12], [0.0, 6.54, 19.14], [0.0, 1.42, 19.75], [0.0, 6.83, 20.75], [0.0, 1.7, 21.36], [1.26, 2.99, 21.38], [3.79, 2.99, 21.38], [2.53, 0.5, 21.67], [2.53, 7.13, 21.95], [2.53, 3.01, 22.67], [2.53, 4.62, 22.95], [3.79, 7.11, 23.25], [1.26, 7.1, 23.24], [5.05, 5.83, 23.16], [5.04, 2.18, 24.33], [5.05, 5.45, 24.75], [0.29, 2.43, 25.93], [1.46, 1.31, 26.33], [4.01, 1.24, 26.83], [2.62, 3.81, 25.83], [2.52, 5.41, 25.79], [2.94, 1.7, 28.07], [2.43, 0.16, 28.51], [3.71, 5.8, 27.11], [1.27, 5.63, 27.13], [0.05, 6.89, 27.01], [4.97, 7.17, 28.64], [4.3, 4.64, 49.11], [4.41, 6.08, 50.17], [1.98, 2.27, 50.47], [3.93, 0.2, 49.08], [0.92, 4.12, 49.07], [4.51, 7.1, 49.0], [1.75, 2.79, 49.13], [0.87, 7.02, 48.42], [3.31, 3.21, 48.52], [3.64, 6.03, 47.98], [1.09, 1.93, 48.03], [2.0, 6.37, 47.28], [4.5, 2.14, 47.41], [1.38, 4.95, 46.52], [3.86, 0.83, 46.52], [2.12, 7.42, 45.92], [4.67, 3.32, 46.08], [0.44, 4.43, 45.43], [2.97, 0.32, 45.4], [4.55, 5.51, 44.89], [2.02, 1.39, 44.89], [3.84, 8.09, 44.25], [1.31, 3.97, 44.25], [4.47, 6.63, 43.56], [1.94, 2.51, 43.56], [1.01, 6.84, 42.89], [3.54, 2.72, 42.89], [3.35, 6.1, 42.33], [0.82, 1.98, 42.33], [1.93, 6.29, 41.8], [4.46, 2.16, 41.8], [1.38, 4.95, 41.32], [3.91, 0.82, 41.32], [1.94, 7.25, 40.62], [4.47, 3.13, 40.62], [0.41, 4.4, 39.98], [2.94, 0.27, 39.98], [4.47, 5.64, 39.31], [1.94, 1.52, 39.31], [3.96, 7.98, 38.67], [1.43, 3.86, 38.67], [4.47, 6.64, 38.16], [1.94, 2.52, 38.16], [0.82, 6.86, 37.62], [3.35, 2.73, 37.62], [3.53, 6.1, 37.07], [1.0, 1.98, 37.07], [1.94, 6.29, 36.4], [4.47, 2.17, 36.4], [1.28, 4.84, 35.73], [3.8, 0.71, 35.73], [2.02, 7.38, 35.04], [4.55, 3.26, 35.04], [0.47, 4.31, 34.55], [2.97, 0.24, 34.51], [4.72, 5.46, 34.0], [2.15, 1.31, 33.81], [4.01, 7.94, 33.51], [1.38, 3.72, 33.51], [4.28, 6.45, 32.66], [1.88, 2.48, 32.37], [0.37, 6.05, 31.36], [3.55, 2.29, 31.75], [2.7, 5.87, 32.22], [0.79, 1.42, 31.34], [1.75, 5.38, 31.13], [4.41, 1.41, 30.9], [1.65, 3.88, 31.01], [3.86, 8.2, 30.88], [2.34, 5.93, 29.79], [4.35, 1.87, 29.36], [3.38, 7.26, 29.5]], "relaxed_positions_A": [[5.04, 2.52, 7.13], [5.05, 2.3, 8.7], [1.25, 0.96, 8.89], [3.79, 0.95, 8.9], [2.54, 3.68, 9.06], [2.53, 5.26, 9.42], [2.52, 1.07, 10.12], [2.51, 7.72, 10.58], [3.81, 5.26, 10.67], [1.21, 5.24, 10.63], [5.05, 6.59, 10.81], [5.06, 1.47, 11.47], [0.01, 6.76, 12.42], [5.06, 1.72, 13.07], [1.27, 3.01, 13.14], [3.79, 3.02, 13.14], [2.53, 0.5, 13.42], [2.53, 7.13, 13.71], [2.53, 3.01, 14.43], [2.53, 4.62, 14.71], [3.79, 7.11, 15.0], [1.26, 7.11, 15.0], [0.0, 5.82, 15.01], [0.0, 2.7, 15.63], [0.0, 5.54, 16.63], [0.0, 2.42, 17.24], [1.26, 1.13, 17.26], [3.79, 1.13, 17.26], [2.53, 3.62, 17.55], [2.53, 5.24, 17.83], [2.53, 1.11, 18.55], [2.53, 7.74, 18.83], [3.79, 5.25, 19.12], [1.26, 5.25, 19.12], [0.0, 6.54, 19.14], [0.0, 1.42, 19.75], [0.0, 6.83, 20.75], [0.0, 1.7, 21.36], [1.26, 2.99, 21.38], [3.79, 2.99, 21.38], [2.53, 0.5, 21.67], [2.53, 7.13, 21.95], [2.53, 3.01, 22.67], [2.52, 4.62, 22.94], [3.79, 7.1, 23.24], [1.25, 7.1, 23.22], [5.05, 5.81, 23.17], [4.77, 2.47, 24.0], [5.06, 5.47, 24.77], [0.27, 2.39, 25.57], [1.29, 1.14, 25.61], [4.02, 1.3, 26.93], [2.51, 3.8, 25.81], [2.46, 5.41, 25.83], [3.11, 1.79, 28.26], [2.44, 0.28, 28.63], [3.69, 5.69, 27.12], [1.23, 5.64, 27.18], [-0.03, 6.86, 27.06], [4.89, 7.15, 28.68], [4.37, 4.6, 49.16], [4.48, 6.04, 50.22], [2.06, 2.23, 50.52], [4.01, 0.16, 49.13], [0.99, 4.08, 49.12], [4.58, 7.06, 49.05], [1.83, 2.75, 49.18], [0.94, 6.98, 48.47], [3.39, 3.17, 48.57], [3.72, 5.99, 48.03], [1.17, 1.89, 48.08], [2.08, 6.33, 47.33], [4.57, 2.1, 47.46], [1.46, 4.91, 46.57], [3.93, 0.79, 46.57], [2.19, 7.38, 45.97], [4.74, 3.28, 46.13], [0.52, 4.39, 45.48], [3.04, 0.28, 45.45], [4.62, 5.47, 44.94], [2.09, 1.35, 44.94], [3.92, 8.05, 44.3], [1.39, 3.93, 44.3], [4.55, 6.59, 43.61], [2.02, 2.47, 43.61], [1.09, 6.8, 42.94], [3.62, 2.68, 42.94], [3.42, 6.06, 42.38], [0.89, 1.94, 42.38], [2.0, 6.25, 41.85], [4.53, 2.12, 41.85], [1.45, 4.91, 41.37], [3.98, 0.78, 41.37], [2.01, 7.21, 40.67], [4.54, 3.09, 40.67], [0.48, 4.35, 40.03], [3.01, 0.23, 40.03], [4.54, 5.6, 39.36], [2.01, 1.48, 39.36], [4.03, 7.94, 38.72], [1.5, 3.82, 38.72], [4.54, 6.6, 38.21], [2.01, 2.48, 38.21], [0.9, 6.81, 37.67], [3.43, 2.69, 37.67], [3.61, 6.06, 37.12], [1.08, 1.94, 37.12], [2.01, 6.25, 36.45], [4.54, 2.13, 36.45], [1.35, 4.79, 35.78], [3.88, 0.67, 35.78], [2.09, 7.34, 35.09], [4.62, 3.21, 35.09], [0.52, 4.29, 34.62], [3.04, 0.2, 34.57], [4.74, 5.42, 34.08], [2.22, 1.29, 33.88], [4.06, 7.92, 33.54], [1.43, 3.74, 33.54], [4.3, 6.39, 32.75], [1.97, 2.47, 32.48], [0.37, 6.0, 31.42], [3.65, 2.34, 31.83], [2.72, 5.88, 32.23], [0.89, 1.41, 31.43], [1.76, 5.36, 31.17], [4.5, 1.42, 31.02], [1.71, 3.86, 31.03], [3.91, 8.25, 30.92], [2.3, 5.96, 29.82], [4.48, 1.92, 29.45], [3.34, 7.3, 29.6]], "largest_force_eV_per_A": 0.055}, "notes_on_the_results": {"warnings": ["AlPO₄'s bare levels, and so the dipole, are those of its partly filled plane, and may be far from a real surface's. So may the line-up, where the crystals hardly bond.", "The joined cell has rearranged, moving an atom of O in SeO₂ by 1.7 Å and an atom of Al in AlPO₄ by 1.3 Å, and another search could end elsewhere.", "Alone, the slab of AlPO₄ has rearranged, moving an atom of Al by 3.4 Å. Its bare levels are that slab's, and the work is measured against it."]}, "run_times": ["structure search with the learned potential PET-MAD and D3 (132 atoms): 745 s on 16 vCPUs (AMD EPYC).", "r²SCAN+rVV10 potentials and edges of a bulk crystal in our DFT code, 2 runs (18 to 24 atoms): 5 to 6 s each on 16 vCPUs (AMD EPYC).", "HSE06 band edges of a bulk crystal in our DFT code, 2 runs (18 to 24 atoms): 13 to 14 s each on 16 vCPUs (AMD EPYC).", "r²SCAN+rVV10 relaxation of a slab in our DFT code, 3 runs (60 to 132 atoms): 51 to 477 s each on 16 vCPUs (AMD EPYC, Intel Xeon).", "r²SCAN+rVV10 single point of a slab in our DFT code, 3 runs (60 to 132 atoms): 39 to 239 s each on 16 vCPUs (AMD EPYC)."]}